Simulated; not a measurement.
{"material": "amorphous Si₄₀La₃₇Al₂₃ oxynitride with 20% N", "family": "silicate, aluminate and oxynitride glasses", "design": {"Al": 23, "Mg": 0, "Sr": 0, "La": 37, "Y": 0, "Sc": 0, "Ta": 0, "Ti": 0, "nitrogen": 20}, "nominal_atomic_percent": {"Si": 15.71, "La": 14.54, "Al": 9.04, "O": 48.57, "N": 12.14}, "method": "One small cell of this glass, which a learned potential quenched from the melt. r²SCAN in the DFT code relaxed the atoms without spin, in a cell whose volume the potential had set, and HSE06 was run on the result. A gap lies between a cell's highest filled and lowest empty levels at Γ, so tail and defect states count. The formation energy is from the elements' crystals and O₂ and N₂ molecules, with no correction. The quench is many orders of magnitude faster than any real melt's, and the glass has no hydrogen or pores, so a deposited film may be denser or lighter. This composition may crystallise, unmix or lose nitrogen when it is really melted.", "check_against_measurements": "None of these values has been checked against measurements.", "atoms_in_the_cell": {"Al": 7, "La": 11, "N": 10, "O": 38, "Si": 13}, "shows_crystalline_order": false, "formation_energy_ev_per_atom": -2.846, "r2scan_gap_ev": 2.96, "hse06_gap_ev": 3.915, "relaxation": {"converged": true, "steps": 9, "energy_change_ev": -0.146, "largest_force_left_ev_per_angstrom": 0.039}, "structure_from_the_learned_potential": {"cubic_cell_side_angstrom": 10.348, "positions_angstrom": {"Al": [[6.072, 5.401, 5.596], [4.295, 2.864, 6.203], [1.26, 9.551, 8.418], [9.617, 1.399, 9.548], [5.948, 7.977, 3.425], [6.903, 1.546, 7.714], [6.672, 9.17, 5.875]], "La": [[4.538, 9.975, 0.02], [1.579, 1.095, 2.496], [9.496, 0.701, 5.848], [7.776, 0.064, 2.268], [2.972, 6.191, 4.76], [9.455, 4.475, 3.791], [5.531, 3.662, 2.112], [8.88, 4.347, 7.665], [6.259, 6.398, 9.195], [2.22, 6.06, 8.831], [0.769, 7.585, 1.485]], "N": [[2.476, 2.682, 6.752], [8.347, 8.211, 5.663], [9.734, 2.604, 0.617], [6.122, 9.663, 4.185], [1.206, 3.776, 9.132], [4.586, 8.022, 2.144], [2.096, 7.842, 3.346], [5.27, 2.051, 4.731], [3.473, 0.082, 3.545], [0.824, 1.006, 8.636]], "O": [[8.052, 1.883, 3.988], [6.494, 0.259, 8.968], [5.374, 8.665, 6.925], [2.486, 9.558, 1.315], [5.547, 2.763, 0.003], [3.017, 9.677, 7.998], [3.298, 2.026, 9.262], [9.897, 6.5, 7.364], [10.11, 3.181, 6.056], [5.258, 2.421, 7.713], [7.416, 2.748, 6.392], [3.948, 5.306, 2.821], [1.031, 1.67, 4.599], [7.659, 7.957, 2.928], [4.338, 7.825, 9.134], [5.415, 5.777, 0.881], [5.628, 6.8, 4.664], [6.951, 5.595, 7.097], [1.115, 8.163, 9.512], [2.714, 6.399, 0.764], [10.345, 4.927, 1.106], [8.855, 10.24, 10.218], [8.136, 8.355, 8.369], [1.492, 4.3, 4.58], [9.765, 6.717, 3.682], [9.608, 9.502, 3.578], [6.964, 4.27, 4.456], [4.235, 4.625, 8.897], [8.161, 4.857, 9.849], [0.043, 9.137, 7.141], [3.071, 7.237, 6.929], [4.554, 4.552, 5.826], [2.016, 3.05, 1.434], [8.425, 2.061, 8.483], [7.93, 4.144, 2.018], [5.631, 1.041, 2.221], [7.36, 0.265, 6.576], [6.724, 8.724, 0.232]], "Si": [[8.892, 8.052, 4.04], [0.865, 3.558, 0.439], [4.107, 6.418, 1.623], [1.894, 2.334, 8.396], [8.856, 4.106, 0.724], [4.581, 3.071, 9.12], [3.967, 8.402, 7.626], [3.21, 8.934, 2.759], [6.892, 2.639, 4.881], [1.323, 2.993, 5.543], [9.237, 7.949, 7.123], [7.594, 9.487, 9.46], [5.061, 0.589, 3.768]]}}, "structure_relaxed_by_dft": {"cubic_cell_side_angstrom": 10.348, "positions_angstrom": {"Al": [[6.055, 5.418, 5.589], [4.297, 2.89, 6.223], [1.289, 9.543, 8.433], [9.635, 1.353, 9.554], [5.962, 7.97, 3.392], [6.896, 1.533, 7.719], [6.658, 9.178, 5.825]], "La": [[4.499, 9.914, 10.318], [1.471, 0.981, 2.585], [9.449, 0.782, 5.994], [7.734, 0.072, 2.267], [2.927, 6.173, 4.752], [9.471, 4.467, 3.804], [5.53, 3.692, 2.147], [8.87, 4.372, 7.664], [6.252, 6.405, 9.198], [2.241, 6.057, 8.813], [0.783, 7.57, 1.464]], "N": [[2.484, 2.724, 6.799], [8.36, 8.281, 5.638], [9.684, 2.58, 0.598], [6.135, 9.68, 4.122], [1.208, 3.769, 9.181], [4.586, 8.034, 2.136], [2.071, 7.835, 3.304], [5.261, 2.053, 4.749], [3.462, 0.051, 3.552], [0.889, 0.999, 8.717]], "O": [[8.042, 1.901, 3.996], [6.517, 0.271, 8.998], [5.335, 8.67, 6.842], [2.474, 9.552, 1.299], [5.637, 2.855, 0.002], [3.043, 9.692, 7.995], [3.347, 2.081, 9.323], [9.882, 6.517, 7.319], [10.139, 3.242, 6.078], [5.278, 2.441, 7.728], [7.411, 2.77, 6.407], [3.926, 5.313, 2.809], [1.023, 1.619, 4.701], [7.69, 7.941, 2.914], [4.332, 7.806, 9.071], [5.434, 5.781, 0.901], [5.628, 6.814, 4.643], [6.943, 5.608, 7.086], [1.128, 8.144, 9.503], [2.748, 6.4, 0.728], [10.34, 4.892, 1.126], [8.873, 10.2, 10.216], [8.129, 8.359, 8.351], [1.525, 4.23, 4.543], [9.774, 6.697, 3.769], [9.644, 9.478, 3.47], [6.959, 4.273, 4.465], [4.278, 4.656, 8.865], [8.165, 4.864, 9.848], [0.039, 9.17, 7.169], [3.017, 7.264, 6.886], [4.537, 4.571, 5.82], [1.924, 2.936, 1.511], [8.525, 1.939, 8.362], [7.926, 4.157, 2.036], [5.604, 1.081, 2.224], [7.28, 0.279, 6.546], [6.727, 8.703, 0.218]], "Si": [[8.919, 8.067, 4.025], [0.846, 3.511, 0.475], [4.115, 6.423, 1.621], [1.933, 2.348, 8.453], [8.84, 4.095, 0.731], [4.637, 3.11, 9.137], [3.946, 8.401, 7.567], [3.202, 8.917, 2.737], [6.886, 2.648, 4.894], [1.335, 2.982, 5.568], [9.241, 7.976, 7.1], [7.604, 9.477, 9.455], [5.035, 0.602, 3.762]]}}, "run_times": ["a learned potential's quench at 7 K/ps in LAMMPS, 4 melts to a run, 4 runs (400 to 402 atoms): 2,925 to 2,996 s each on 4 vCPUs (Intel Xeon).", "a learned potential's quench of 6 small cells in LAMMPS (79 atoms): 263 s on 4 vCPUs (AMD EPYC).", "r²SCAN relaxation, 6 runs (79 to 81 atoms): 41 to 109 s each on 16 vCPUs (Intel Xeon).", "r²SCAN single point, 6 runs (79 to 81 atoms): 5 to 13 s each on 16 vCPUs (Intel Xeon).", "HSE06 single point, 6 runs (79 to 81 atoms): 21 to 38 s each on 16 vCPUs (Intel Xeon)."]}